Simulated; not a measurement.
{"reaction": "BBr3 + CH3SH → BBr2SCH3 + HBr", "what": "Protolysis in the gas: the CH3S of CH3SH takes the place of Br on B, and that leaves with its H.", "about": "One reaction of two uncharged molecules in the gas. The first is a precursor for atomic layer or chemical vapour deposition, a fragment of one or the product of its earlier exchanges, and the other a co-reactant, etchant, by-product or radical that it may meet. Such reactions run where doses overlap, and are only analogues of those on a surface. The reaction was listed by rule, so the same pair may react faster in another way, and its molecules may never have been made. Each is taken as a monomer, though some, such as BH3 and many of Al's, dimerise. Formulas show which atoms are joined, and no multiple bonds.", "method": {"program": "PySCF 2.15.1, in Gaussian basis sets with density fitting. Elements beyond Kr have scalar-relativistic core potentials, and lighter ones no relativity.", "search": "The learned potential OrbMol-v2 searched each molecule's shapes, conformers and spins. It sought the path from random guesses with the bonds half made, and by drawing the free molecules together, and followed each saddle down on both sides. Isomers of one complex are taken to interconvert freely.", "structures": "The lowest few forms of each molecule and the lowest path's saddles were relaxed in ωB97X-D3(BJ), in def2-TZVP with def2-SVP on C and H. So were that path's intermediates, and the reactants' complex and the deepest one where the potential binds them by over 34 kJ/mol, in one whole spin. That functional also gave the harmonic vibrations (by finite differences), the dipoles, the Mayer bond orders and the Hirshfeld charges, whose free atoms are spherical, spin-restricted Hartree–Fock ones.", "energies": "Single points on those structures in def2-TZVPD, with no counterpoise correction. ωB97M-V is the main method, and each molecule has the spin that is lowest in it. Open shells are unrestricted, and so is a singlet saddle, pair's complex or molecule with a partly filled d shell, where ωB97X-D3(BJ) finds that lower. Those states were tested for stability only in that functional, from which the others start. The d⁰ molecules of Cr, Ru and Os were tested too, unless a doubt says otherwise, but are taken as open shells only where all four functionals prefer that by 8 kJ/mol or more, since exact exchange favours it. Other singlet molecules are restricted and untested. r²SCAN has no exact exchange, and usually puts barriers too low. Spin–orbit coupling is left out, but for the levels of free O, OH and halogen atoms, which are from separate first-order PBE0 runs in our DFT code.", "CCSD(T)": "On restricted Hartree–Fock orbitals with a frozen core, in def2-TZVPP, plus MP2's change on going to def2-QZVPP. It isn't extrapolated to a complete basis. Transition metals' outer s and p shells, and the d shells of Ga to Br and In to I, are correlated in these valence bases with no counterpoise correction, which overbinds their saddles and complexes (by up to 26 kJ/mol, or 39%, in a few tests in MP2).", "thermal_terms": "Ideal gases at 1 bar, of rigid rotors with unscaled harmonic vibrations, each in one conformer. The entropy of modes under about 100 cm⁻¹ is damped by Grimme's formula. All the methods share these terms.", "rates": "Transition-state theory from the free reactants over each saddle, with Eckart's tunnelling. That is in series with their meeting, as hard spheres 5 Å across, and with the products' parting, by detailed balance with such a meeting (or for a single product, with its falling apart at kT/h). They're forward rates, in the limit of high pressure, with any complex in a steady state. An error of 10 kJ/mol changes one eightfold at 300 °C. The shared entropies' error can be tenfold too, and isn't in the spread."}, "known_errors": ["Against measurements on small molecules, ωB97M-V missed three of our five marks. Its reaction enthalpies are off by 7 kJ/mol on average (8%) in 27 cases with no transition metal, which passed, and by 20 (24%) in 14 with one, which missed. Its 16 rates of abstraction are off threefold on average, which passed. Its 12 other rates are off twentyfold, and their changes between like cases by 106%, which missed. The worst are its only two of transition metals: Ti(NMe2)4 with NH3 is ten million times too slow, for no known reason, and Fe(CO)4 with H2, which changes spin, 20,000 times too fast. Its 20 activation energies are off by 7 kJ/mol (42%), which missed. In that order CCSD(T), which lacks that Ti case, is off by 6%, 16%, elevenfold, eightfold and 21%. Four more cases have no calculated rate. Nearly all the rates are of silanes and germanes, and none is of Mo, W, Ru, Rh or Ir, nor of an exchange between centres, a silylation, an addition to an oxo or a transfer of O.", "In 47 random cases with a rate, most of them small, a separate search from other random starts gave one over ten times higher in 1 (2%), by 300,000 times, and over ten times lower in 2.", "DFT refines only the potential's lowest saddle for a stage, unless that fails. "], "molecules": {"BBr3": {"spin": "singlet", "reacting_bonds": ["B–Br 1.89 Å, order 1.38"], "charges_e": ["B +0.09"], "dipole_D": 0.0, "symmetry_number": 6}, "CH3SH": {"spin": "singlet", "reacting_bonds": ["H–S 1.34 Å, order 0.98"], "dipole_D": 1.59, "symmetry_number": 1}, "BBr2SCH3": {"spin": "singlet", "reacting_bonds": ["B–S 1.77 Å, order 1.46"], "charges_e": ["B +0.06"], "dipole_D": 2.36, "symmetry_number": 1}, "HBr": {"spin": "singlet", "reacting_bonds": ["H–Br 1.42 Å, order 0.99"], "dipole_D": 0.95, "symmetry_number": 1}}, "reaction_enthalpy_at_298_K_kJ_mol": {"ωB97M-V": -20.3, "PW6B95-D3(BJ)": -21.5, "PBE0-D3(BJ)": -22.8, "r²SCAN-D4": -22.9, "CCSD(T)": -20.7, "range": "2.6 kJ/mol, 12% of their mean size", "signs": "agree"}, "of_which_zero_point_kJ_mol": -2.9, "reaction_entropy_at_298_K_J_mol_K": -11.6, "ωB97M-V_reaction_free_energy_at_1_bar_kJ_mol": {"100 °C": -15.8, "200 °C": -14.6, "300 °C": -13.5, "400 °C": -12.5}, "paths": [{"whole_spin": "singlet", "tries": 192, "path": "The lowest found. A lower one may exist.", "stages": [{"saddle_between": "the reactants' complex and the products' complex, by descents in DFT", "imaginary_mode_cm-1": "967i", "enthalpy_over_the_free_reactants_at_298_K_kJ_mol": {"ωB97M-V": 47.2, "PW6B95-D3(BJ)": 39.4, "PBE0-D3(BJ)": 23.3, "r²SCAN-D4": 23.2, "CCSD(T)": 47.1, "range": "24.0 kJ/mol, 67% of their mean size", "signs": "agree"}, "of_which_zero_point_kJ_mol": -4.6, "entropy_at_298_K_J_mol_K": -160.8, "parting": ["B–Br 2.47 Å, order 0.54", "H–S 1.65 Å, order 0.43"], "forming": ["B–S 1.89 Å, order 1.02", "H–Br 1.67 Å, order 0.51"], "charge_on_the_first_reactants_atoms_e": -0.21, "structure_Å": "Br 0.00 0.00 0.00; B 1.31 -0.87 -1.10; Br 2.32 -2.34 -0.39; Br 3.05 0.82 -1.59; C -0.09 0.33 -3.32; H -1.06 0.17 -2.85; H 0.36 1.26 -2.95; H -0.20 0.37 -4.41; S 0.99 -1.07 -2.95; H 2.34 -0.13 -2.76"}], "lowest_complexes_found": [{"what": "the reactants' complex", "enthalpy_over_the_free_reactants_at_298_K_kJ_mol": {"ωB97M-V": -48.1, "PW6B95-D3(BJ)": -45.8, "PBE0-D3(BJ)": -58.3, "r²SCAN-D4": -48.5, "range": "12.5 kJ/mol, 25% of their mean size", "signs": "agree"}, "entropy_at_298_K_J_mol_K": -157.4, "parting": ["B–Br 1.98 Å, order 1.20", "H–S 1.35 Å, order 0.93"], "forming": ["B–S 1.97 Å, order 0.83", "H–Br 3.14 Å, order 0.00"], "charge_on_the_first_reactants_atoms_e": -0.41}]}], "rates": {"°C": [100, 200, 300, 400], "log10_rate_constant_cm3_per_molecule_and_s": {"ωB97M-V": [-21.2, -19.7, -18.7, -18.0], "PW6B95-D3(BJ)": [-20.1, -18.9, -18.0, -17.4], "PBE0-D3(BJ)": [-17.8, -17.1, -16.6, -16.1], "r²SCAN-D4": [-17.8, -17.1, -16.6, -16.1], "CCSD(T)": [-21.2, -19.7, -18.7, -18.0], "range": [3.4, 2.6, 2.1, 1.9]}, "ωB97M-V_log10_chance_per_collision": [-11.7, -10.3, -9.4, -8.7], "ωB97M-V_limited_at_300_°C_by": "a saddle", "ωB97M-V_tunnelling_factor_at_the_highest_saddle": [1.9, 1.5, 1.3, 1.2]}, "run_times": ["search over shapes, conformers and spins, with the learned potential OrbMol-v2, 4 runs (2 to 8 atoms): 14 to 32 s each on 4 vCPUs (AMD EPYC).", "ωB97X-D3(BJ) relaxations and vibrations, and single points in four functionals, in PySCF, 2 runs (4 to 8 atoms): 130 to 192 s each on 8 vCPUs (AMD EPYC).", "ωB97X-D3(BJ) relaxations and vibrations, and single points in four functionals, in PySCF, 2 runs (2 to 6 atoms): 10 to 39 s each on 4 vCPUs (AMD EPYC).", "search for a reaction's path, with the learned potential OrbMol-v2, 2 runs (10 atoms): 165 to 170 s each on 16 vCPUs (AMD EPYC, Intel Xeon).", "ωB97X-D3(BJ) saddle search and vibrations, and single points in four functionals, in PySCF (10 atoms): 2,747 s on 8 vCPUs (AMD EPYC).", "ωB97X-D3(BJ) relaxation of a complex, its vibrations, and single points in four functionals, in PySCF (10 atoms): 705 s on 8 vCPUs (AMD EPYC).", "CCSD(T) in a triple-zeta basis, and MP2 in that and a quadruple-zeta one, in PySCF, 2 runs (8 to 10 atoms): 419 to 2,320 s each on 16 vCPUs (AMD EPYC).", "CCSD(T) in a triple-zeta basis, and MP2 in that and a quadruple-zeta one, in PySCF (4 atoms): 186 s on 8 vCPUs (AMD EPYC).", "CCSD(T) in a triple-zeta basis, and MP2 in that and a quadruple-zeta one, in PySCF, 2 runs (2 to 6 atoms): 6 to 28 s each on 4 vCPUs (AMD EPYC)."]}